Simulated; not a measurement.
{"subject": "Diffusion of Ru along the Σ3 (111)[1-10] symmetric tilt boundary of Cu (fcc)", "series": ["Solutes and the host's own atoms diffusing along the Σ3 (111)[1-10] symmetric tilt boundary of Cu (fcc), in which the moving element changes", "Diffusion of Ru along grain boundaries of Cu (fcc), in which the boundary changes", "Diffusion of Ru along the Σ3 (111)[1-10] symmetric tilt boundary of metals, in which the host changes"], "method": "Plane-wave PAW r²SCAN, at a cutoff of 450 eV, with no spin–orbit coupling, zero-point energy, tunnelling or entropy. The periodic cell has 144 sites and one defect, 8.8 Å from its images. Its size is fixed, as are the atoms at its second boundary, 12.4 Å away. The perfect crystal's cell has 108 sites, and meshes that are about as dense. A learned potential proposed the defect's forms and the hops between them, some of several atoms at once, within about 4.5 Å of the boundary. An optimiser of ours then relaxed on r²SCAN's forces the forms that might be lowest, and the forms and saddles of the lowest routes, aiming at 0.03 eV/Å, on 6 k-points and with a Gaussian smearing of 0.25 eV. It passed by those of the host's hops that the potential, corrected by the case's DFT results, put about 0.3 eV or more under their route's top. Hops in which atoms pass from site to site in a ring round the cell were left out. Each relaxed hop was traced from end to end, in steps that move no atom by more than about 1 Å, so a short one may have no points but its ends and its top. No frequencies were calculated. Each energy is a single point on 35 k-points, with a search for lower electronic states, extrapolated from a smearing of 0.15 eV. There the program solves a few k-points and interpolates to the rest, and the search's trials take a coarser mesh. The other methods are such single points on r²SCAN's deciding structures, on 35 k-points, scaled to their own volume of Cu: PBEsol (360 eV, lengths × 0.9964) and RPBE (360 eV, lengths × 1.0269). Lengths, charges and moments are r²SCAN's. A route is a chain of hops that carries Ru on without end, at least partly along the named direction, and its migration barrier is its highest point over that defect's lowest form. A guest and its vacancy or extra atom travel together, within about half the cell's width, so routes on which they part are left out. Each activation energy counts from the lowest state in its own cell, so where the boundary binds the mover it can have a higher one than the crystal and still carry more. An activation energy adds the cost of forming that defect from the lowest state of Ru in the same cell, with the host's atoms taken from or given to the perfect crystal.", "known_errors": "In random cases without a gap, a second search, twice as hard and on another potential, changed the easiest direction's value by 0.03 eV on average (2% of the mean value), and by over 0.1 eV in 4 of 32, and the other direction's by 0.02 eV on average (1% of the mean value), and by over 0.1 eV in 3 of 32. In tests, mostly of metals' grain boundaries, a new search in a cell of about twice the area changed the easiest direction's value by 0.15 eV on average (8% of the mean value), and by over 0.1 eV in 7 of 12, and the other direction's by 0.13 eV on average (6% of the mean value), and by over 0.1 eV in 3 of 11. One ordered boundary or interface at 0 K isn't a real one, which is more disordered and has many routes.", "lab_check": "This sort missed its lab check, of activation energies in metals. Differences between guests in one metal were off by 0.41 eV, or 148% of their measured size. Differences between metals' self-diffusion were off by 0.50 eV, or 54% of their measured size. Most guests' measurements are of the triple product, which includes segregation, and were compared with the route's top over the guest in the perfect crystal. The median of three of our higher-energy boundaries stood for a polycrystal. Each was taken in its easiest direction, though a real polycrystal needs the harder ones too.", "clean_boundary": {"method": "r²SCAN", "crystal": "fcc", "sigma": 3, "disorientation_deg": 60.0, "energy_J_m2": 0.024, "excess_volume_A": -0.0, "work_of_separation_J_m2": 3.15, "roomiest_hole_radius_A": 1.79, "roomiest_hole_radius_in_the_bulk_A": 1.79, "repeat_in_coincidence_cells": 1, "found_by": "A search of 3,379 trials on interatomic potentials, ranked by the learned PET-MAD, varied the grains' slide, the boundary's number of atoms and its repeat, at the crystal's composition. r²SCAN relaxed the lowest candidates, and this is the lowest of those that ended soundly, or the simplest that ties with it."}, "in_the_perfect_crystal": [{"defect": "Ru on a site", "searched": {"PET-MAD": {"starts": 5, "forms": 1}, "r²SCAN": {"forms": 1}}, "forms": [{"form": "A", "Ru": {"neighbours_A": {"Cu": [2.55, 2.55, 2.55, 2.55, 2.55, 2.56, 2.56, 2.56, 2.56, 2.56, 2.56, 2.56]}, "next_atom_beyond_those_A": 3.58, "Voronoi_volume_A3": 11.8, "from_the_nearest_Cu_site_A": 0.0, "Bader_charge_e": -0.25, "moment_muB": -0.0}, "over_the_lowest_form_eV": {"r²SCAN": 0.0}}], "lowest_form_over_the_lowest_state_of_Ru_here_eV": {"r²SCAN": 0.0, "PBEsol": 0.0, "RPBE": 0.0}}, {"defect": "Ru in place of Cu, with one Cu vacancy", "searched": {"PET-MAD": {"starts": 20, "forms": 6, "paths": 9}, "r²SCAN": {"forms": 6, "paths": 1}}, "forms": [{"form": "A", "Ru": {"neighbours_A": {"Cu": [2.54, 2.55, 2.55, 2.55, 2.55, 2.55, 2.56, 2.56, 2.56, 2.56, 2.56, 2.56]}, "next_atom_beyond_those_A": 3.56, "Voronoi_volume_A3": 11.8, "from_the_nearest_Cu_site_A": 0.02, "Bader_charge_e": -0.25, "moment_muB": -0.0}, "emptiest_Cu_site_before_it_was_emptied": {"neighbours_A": {"Cu": [2.53, 2.53, 2.53, 2.53, 2.53, 2.53, 2.53, 2.53, 2.53, 2.53, 2.53, 2.53]}, "next_atom_beyond_those_A": 3.58, "Voronoi_volume_A3": 11.4}, "nearest_atom_to_that_site_now_A": 2.48, "Ru_to_that_A": 4.36, "over_the_lowest_form_eV": {"r²SCAN": 0.0}}, {"form": "B", "Ru": {"neighbours_A": {"Cu": [2.55, 2.55, 2.55, 2.56, 2.56, 2.56, 2.56, 2.56, 2.56, 2.56, 2.56, 2.56]}, "next_atom_beyond_those_A": 3.57, "Voronoi_volume_A3": 11.8, "from_the_nearest_Cu_site_A": 0.01, "Bader_charge_e": -0.25, "moment_muB": 0.0}, "emptiest_Cu_site_before_it_was_emptied": {"neighbours_A": {"Cu": [2.53, 2.53, 2.53, 2.53, 2.53, 2.53, 2.53, 2.53, 2.53, 2.53, 2.53, 2.53]}, "next_atom_beyond_those_A": 3.58, "Voronoi_volume_A3": 11.4}, "nearest_atom_to_that_site_now_A": 2.49, "Ru_to_that_A": 5.65, "over_the_lowest_form_eV": {"r²SCAN": 0.05}}, {"form": "C", "Ru": {"neighbours_A": {"Cu": [2.55, 2.55, 2.55, 2.55, 2.56, 2.56, 2.56, 2.56, 2.56, 2.56, 2.56, 2.58]}, "next_atom_beyond_those_A": 3.57, "Voronoi_volume_A3": 11.8, "from_the_nearest_Cu_site_A": 0.01, "Bader_charge_e": -0.25, "moment_muB": -0.0}, "emptiest_Cu_site_before_it_was_emptied": {"neighbours_A": {"Cu": [2.53, 2.53, 2.53, 2.53, 2.53, 2.53, 2.53, 2.53, 2.53, 2.53, 2.53, 2.53]}, "next_atom_beyond_those_A": 3.58, "Voronoi_volume_A3": 11.4}, "nearest_atom_to_that_site_now_A": 2.46, "Ru_to_that_A": 5.04, "over_the_lowest_form_eV": {"r²SCAN": 0.1}}, {"form": "D", "Ru": {"neighbours_A": {"Cu": [2.52, 2.52, 2.52, 2.52, 2.55, 2.55, 2.57, 2.57, 2.58, 2.58, 2.58]}, "next_atom_beyond_those_A": 3.49, "Voronoi_volume_A3": 12.7, "from_the_nearest_Cu_site_A": 0.06, "Bader_charge_e": -0.23, "moment_muB": 0.0}, "emptiest_Cu_site_before_it_was_emptied": {"neighbours_A": {"Cu": [2.53, 2.53, 2.53, 2.53, 2.53, 2.53, 2.53, 2.53, 2.53, 2.53, 2.53, 2.53]}, "next_atom_beyond_those_A": 3.58, "Voronoi_volume_A3": 11.4}, "nearest_atom_to_that_site_now_A": 2.46, "Ru_to_that_A": 2.46, "over_the_lowest_form_eV": {"r²SCAN": 0.13}}], "lowest_form_over_the_lowest_state_of_Ru_here_eV": {"r²SCAN": 1.13, "PBEsol": 1.23, "RPBE": 0.98}, "main_hops": [{"hop": 1, "between_forms": ["D", "D"], "atoms_that_move_A": [["Ru", 2.4]], "Ru_at_the_top": {"neighbours_A": {"Cu": [2.41, 2.41, 2.41, 2.41, 2.73, 2.73, 2.73, 2.73]}, "next_atom_beyond_those_A": 3.28, "Voronoi_volume_A3": 14.8, "Bader_charge_e": -0.03, "moment_muB": 1.37}, "top_over_its_two_ends_eV": {"r²SCAN": [1.14, 1.14]}, "top_over_the_lowest_form_eV": {"r²SCAN": 1.26}}], "lowest_route_in_any_direction": {"hops_in_a_repeat": 5, "repeat_A": 2.53, "highest_hop": 1, "migration_barrier_eV": {"r²SCAN": 1.26, "PBEsol": 1.33, "RPBE": 1.22}}}, {"defect": "Ru as an interstitial, or on a site beside an interstitial Cu atom", "not_calculated": "The learned potential put this defect's forms, and any routes that it found, over 1 eV above another's."}], "at_the_boundary": [{"defect": "Ru on a site", "searched": {"PET-MAD": {"starts": 15, "forms": 3}, "r²SCAN": {"forms": 3}}, "forms": [{"form": "A", "Ru": {"height_A": 4.13, "neighbours_A": {"Cu": [2.55, 2.55, 2.55, 2.55, 2.55, 2.55, 2.55, 2.56, 2.56, 2.56, 2.56, 2.56]}, "next_atom_beyond_those_A": 3.57, "Voronoi_volume_A3": 11.8, "from_the_nearest_Cu_site_A": 0.01, "Bader_charge_e": -0.24, "moment_muB": 0.0}, "over_the_lowest_form_eV": {"r²SCAN": 0.0}}, {"form": "B", "Ru": {"height_A": 2.07, "neighbours_A": {"Cu": [2.55, 2.55, 2.55, 2.55, 2.55, 2.55, 2.55, 2.55, 2.55, 2.56, 2.56, 2.56]}, "next_atom_beyond_those_A": 3.57, "Voronoi_volume_A3": 11.8, "from_the_nearest_Cu_site_A": 0.01, "Bader_charge_e": -0.24, "moment_muB": 0.0}, "over_the_lowest_form_eV": {"r²SCAN": 0.03}}], "lowest_form_over_the_lowest_state_of_Ru_here_eV": {"r²SCAN": 0.0, "PBEsol": 0.0, "RPBE": 0.0}}, {"defect": "Ru in place of Cu, with one Cu vacancy", "searched": {"PET-MAD": {"starts": 59, "forms": 27, "paths": 42}, "r²SCAN": {"forms": 21, "paths": 1, "further_tops_looked_at": 3}}, "forms": [{"form": "A", "Ru": {"height_A": 4.13, "neighbours_A": {"Cu": [2.55, 2.55, 2.55, 2.55, 2.55, 2.55, 2.55, 2.55, 2.57, 2.57, 2.57, 2.57]}, "next_atom_beyond_those_A": 3.57, "Voronoi_volume_A3": 11.8, "from_the_nearest_Cu_site_A": 0.01, "Bader_charge_e": -0.23, "moment_muB": 0.0}, "emptiest_Cu_site_before_it_was_emptied": {"height_A": 4.13, "neighbours_A": {"Cu": [2.53, 2.53, 2.53, 2.53, 2.53, 2.53, 2.53, 2.53, 2.53, 2.53, 2.53, 2.53]}, "next_atom_beyond_those_A": 3.57, "Voronoi_volume_A3": 11.4}, "nearest_atom_to_that_site_now_A": 2.48, "Ru_to_that_A": 4.37, "over_the_lowest_form_eV": {"r²SCAN": 0.0}}, {"form": "B", "Ru": {"height_A": 0.02, "neighbours_A": {"Cu": [2.55, 2.55, 2.55, 2.55, 2.56, 2.56, 2.56, 2.56, 2.56, 2.56, 2.57, 2.59]}, "next_atom_beyond_those_A": 3.56, "Voronoi_volume_A3": 11.9, "from_the_nearest_Cu_site_A": 0.02, "Bader_charge_e": -0.24, "moment_muB": 0.0}, "emptiest_Cu_site_before_it_was_emptied": {"height_A": 4.13, "neighbours_A": {"Cu": [2.53, 2.53, 2.53, 2.53, 2.53, 2.53, 2.53, 2.53, 2.53, 2.53, 2.53, 2.53]}, "next_atom_beyond_those_A": 3.57, "Voronoi_volume_A3": 11.4}, "nearest_atom_to_that_site_now_A": 2.45, "Ru_to_that_A": 5.04, "over_the_lowest_form_eV": {"r²SCAN": 0.08}}, {"form": "C", "Ru": {"height_A": 4.13, "neighbours_A": {"Cu": [2.52, 2.52, 2.52, 2.52, 2.54, 2.54, 2.57, 2.57, 2.58, 2.58, 2.58]}, "next_atom_beyond_those_A": 3.49, "Voronoi_volume_A3": 12.7, "from_the_nearest_Cu_site_A": 0.05, "Bader_charge_e": -0.22, "moment_muB": -0.0}, "emptiest_Cu_site_before_it_was_emptied": {"height_A": 4.13, "neighbours_A": {"Cu": [2.53, 2.53, 2.53, 2.53, 2.53, 2.53, 2.53, 2.53, 2.53, 2.53, 2.53, 2.53]}, "next_atom_beyond_those_A": 3.57, "Voronoi_volume_A3": 11.4}, "nearest_atom_to_that_site_now_A": 2.47, "Ru_to_that_A": 2.48, "over_the_lowest_form_eV": {"r²SCAN": 0.08}}, {"form": "D", "Ru": {"height_A": 2.0, "neighbours_A": {"Cu": [2.51, 2.52, 2.52, 2.52, 2.55, 2.55, 2.58, 2.58, 2.58, 2.58, 2.58]}, "next_atom_beyond_those_A": 3.49, "Voronoi_volume_A3": 12.7, "from_the_nearest_Cu_site_A": 0.08, "Bader_charge_e": -0.22, "moment_muB": -0.0}, "emptiest_Cu_site_before_it_was_emptied": {"height_A": 0.0, "neighbours_A": {"Cu": [2.53, 2.53, 2.53, 2.53, 2.53, 2.53, 2.53, 2.53, 2.53, 2.53, 2.53, 2.53]}, "next_atom_beyond_those_A": 3.58, "Voronoi_volume_A3": 11.4}, "nearest_atom_to_that_site_now_A": 2.45, "Ru_to_that_A": 2.45, "over_the_lowest_form_eV": {"r²SCAN": 0.12}}, {"form": "E", "Ru": {"height_A": 0.06, "neighbours_A": {"Cu": [2.52, 2.52, 2.53, 2.53, 2.55, 2.55, 2.58, 2.58, 2.58, 2.58, 2.58]}, "next_atom_beyond_those_A": 3.48, "Voronoi_volume_A3": 12.8, "from_the_nearest_Cu_site_A": 0.07, "Bader_charge_e": -0.22, "moment_muB": -0.0}, "emptiest_Cu_site_before_it_was_emptied": {"height_A": 2.07, "neighbours_A": {"Cu": [2.53, 2.53, 2.53, 2.53, 2.53, 2.53, 2.53, 2.53, 2.53, 2.53, 2.53, 2.53]}, "next_atom_beyond_those_A": 3.57, "Voronoi_volume_A3": 11.4}, "nearest_atom_to_that_site_now_A": 2.46, "Ru_to_that_A": 2.46, "over_the_lowest_form_eV": {"r²SCAN": 0.13}}], "lowest_form_over_the_lowest_state_of_Ru_here_eV": {"r²SCAN": 1.16, "PBEsol": 1.26, "RPBE": 1.01}, "main_hops": [{"hop": 1, "between_forms": ["E", "D"], "atoms_that_move_A": [["Ru", 2.38]], "Ru_at_the_top": {"height_A": 1.02, "neighbours_A": {"Cu": [2.42, 2.42, 2.42, 2.42, 2.73, 2.73, 2.73, 2.73]}, "next_atom_beyond_those_A": 3.13, "Voronoi_volume_A3": 14.8, "Bader_charge_e": -0.05, "moment_muB": 1.3}, "top_over_its_two_ends_eV": {"r²SCAN": [1.03, 1.04]}, "top_over_the_lowest_form_eV": {"r²SCAN": 1.15}}], "lowest_route_along_[1-10]": {"hops_in_a_repeat": 6, "repeat_A": {"[1-10]": 1.26, "[11-2]": 2.19}, "highest_hop": 1, "migration_barrier_eV": {"r²SCAN": 1.15, "PBEsol": 1.23, "RPBE": 1.13}}, "lowest_route_along_[11-2]": {"hops_in_a_repeat": 6, "repeat_A": {"[1-10]": 1.26, "[11-2]": 2.19}, "highest_hop": 1, "migration_barrier_eV": {"r²SCAN": 1.15, "PBEsol": 1.23, "RPBE": 1.13}}}, {"defect": "Ru as an interstitial, or on a site beside an interstitial Cu atom", "not_calculated": "The learned potential put this defect's forms, and any routes that it found, over 1 eV above another's."}], "result": {"in the perfect crystal": {"carried_in_r²SCAN_by": "Ru in place of Cu, with one Cu vacancy", "activation_energy_eV": {"r²SCAN": 2.39, "PBEsol": 2.56, "RPBE": 2.2}}, "along [1-10]": {"carried_in_r²SCAN_by": "Ru in place of Cu, with one Cu vacancy", "activation_energy_eV": {"r²SCAN": 2.32, "PBEsol": 2.49, "RPBE": 2.14}}, "along [11-2]": {"carried_in_r²SCAN_by": "Ru in place of Cu, with one Cu vacancy", "activation_energy_eV": {"r²SCAN": 2.32, "PBEsol": 2.49, "RPBE": 2.14}}, "segregation_energy_eV_negative_if_bound": {"r²SCAN": 0.02, "PBEsol": 0.03, "RPBE": 0.01}, "easiest_top_over_the_lowest_state_in_the_perfect_crystal_eV": {"r²SCAN": 2.34, "PBEsol": 2.52, "RPBE": 2.15}, "easiest_direction_less_the_perfect_crystal_eV": {"r²SCAN": -0.08, "PBEsol": -0.07, "RPBE": -0.06}, "agreement": "The methods agree on the sign. In r²SCAN, PBEsol and RPBE the activation energy is lower along the boundary. They span 0.02 eV, or 25% of the largest.", "with_the_segregation_energy_counted": {"about": "That difference plus the segregation energy is the change in the activation energy of the flux of Ru, while it's dilute and in equilibrium with the perfect crystal. A strongly bound one soon fills its sites, and then gains less.", "easiest_direction_less_the_perfect_crystal_eV": {"r²SCAN": -0.05, "PBEsol": -0.05, "RPBE": -0.05}, "agreement": "In r²SCAN, PBEsol and RPBE the difference is within 0.05 eV of zero."}, "log10_rates": {"about": "The common logarithm of (kT/h) exp(−E/kT), per second, with that activation energy as E. The prefactor is assumed, and entropies and correlation are left out, so it may be off by a few powers of ten.", "at_100_C": {"easiest direction": {"r²SCAN": -18.4, "PBEsol": -20.7, "RPBE": -16.0, "spread": 4.7}, "perfect crystal": {"r²SCAN": -19.4, "PBEsol": -21.7, "RPBE": -16.8, "spread": 4.9}}, "at_400_C": {"easiest direction": {"r²SCAN": -4.2, "PBEsol": -5.5, "RPBE": -2.9, "spread": 2.6}, "perfect crystal": {"r²SCAN": -4.7, "PBEsol": -6.0, "RPBE": -3.3, "spread": 2.7}}}}, "structures": {"of": "Ru in place of Cu, with one Cu vacancy, at the boundary, relaxed in r²SCAN", "cell_A": [[7.5851, -4.3793, 0.0], [7.5851, 4.3793, 0.0], [0.0, 0.0, 24.7719]], "boundary_at_z_A": 12.39, "symbols": "Cu Cu Cu Cu Cu Cu Cu Cu Cu Cu Cu Cu Cu Cu Cu Cu Cu Cu Cu Cu Cu Cu Cu Cu Cu Cu Cu Cu Cu Cu Cu Cu Cu Cu Cu Cu Cu Cu Cu Cu Cu Cu Cu Cu Cu Cu Cu Cu Cu Cu Cu Cu Cu Cu Cu Cu Cu Cu Cu Cu Cu Cu Cu Cu Cu Cu Cu Cu Cu Cu Cu Cu Cu Cu Cu Cu Cu Cu Cu Cu Cu Cu Cu Cu Cu Cu Cu Cu Cu Cu Cu Cu Cu Cu Cu Cu Cu Cu Cu Cu Cu Cu Cu Cu Cu Cu Cu Cu Cu Cu Cu Cu Cu Cu Cu Cu Cu Cu Cu Cu Cu Cu Cu Cu Cu Cu Cu Cu Cu Cu Cu Cu Cu Cu Cu Cu Cu Cu Cu Cu Cu Cu Ru", "lowest_form_A": [[1.26, 0.0, 0.0], [3.79, -0.0, 0.0], [5.06, 2.19, 0.0], [5.06, -2.19, 0.0], [6.32, -0.0, 0.0], [7.58, 2.19, 0.0], [7.58, -2.19, 0.0], [8.85, 0.0, 0.0], [10.11, 2.19, 0.0], [10.11, -2.19, 0.0], [11.38, -0.0, 0.0], [13.91, -0.0, 0.0], [1.26, 1.46, 2.06], [2.52, 0.73, 4.12], [1.25, -0.02, 6.17], [2.54, 0.73, 10.33], [1.25, 0.01, 12.38], [2.52, 0.73, 14.45], [1.26, 1.46, 16.51], [1.26, 0.0, 18.57], [2.52, 0.73, 20.64], [1.26, 1.46, 22.7], [3.79, 1.46, 2.07], [5.05, 0.74, 4.14], [3.78, 0.02, 6.2], [3.82, 1.49, 8.26], [5.05, 0.74, 10.31], [3.78, 0.0, 12.39], [5.05, 0.74, 14.45], [3.79, 1.46, 16.51], [3.79, 0.0, 18.58], [5.05, 0.73, 20.64], [3.79, 1.46, 22.7], [5.06, 3.65, 2.07], [6.32, 2.92, 4.14], [5.06, 2.22, 6.22], [6.29, 2.93, 10.29], [5.04, 2.2, 12.37], [6.31, 2.92, 14.45], [5.05, 3.65, 16.51], [5.05, 2.19, 18.58], [6.32, 2.92, 20.64], [5.05, 3.65, 22.7], [5.05, -0.72, 2.06], [6.31, -1.45, 4.12], [5.04, -2.18, 6.2], [5.05, -0.72, 8.26], [6.31, -1.46, 10.31], [5.05, -2.18, 12.38], [6.31, -1.46, 14.45], [5.05, -0.73, 16.51], [5.05, -2.19, 18.58], [6.32, -1.46, 20.64], [5.05, -0.73, 22.7], [6.32, 1.46, 2.08], [7.58, 0.73, 4.13], [6.3, 0.02, 6.19], [6.3, 1.48, 8.26], [7.57, 0.75, 10.32], [6.31, 0.0, 12.38], [7.58, 0.74, 14.45], [6.31, 1.46, 16.52], [6.32, 0.0, 18.58], [7.58, 0.73, 20.64], [6.32, 1.46, 22.7], [7.58, 3.65, 2.07], [8.85, 2.91, 4.13], [7.57, 2.19, 6.2], [7.54, 3.63, 8.25], [8.83, 2.93, 10.31], [7.57, 2.2, 12.38], [8.84, 2.92, 14.45], [7.58, 3.65, 16.51], [7.58, 2.19, 18.58], [8.85, 2.92, 20.64], [7.58, 3.65, 22.7], [7.58, -0.73, 2.07], [8.84, -1.46, 4.12], [7.56, -2.18, 6.17], [7.57, -0.7, 8.26], [8.85, -1.43, 10.33], [7.57, -2.18, 12.38], [8.84, -1.45, 14.45], [7.58, -0.72, 16.51], [7.58, -2.19, 18.57], [8.84, -1.46, 20.64], [7.58, -0.73, 22.7], [8.85, 1.46, 2.07], [10.11, 0.73, 4.14], [8.85, -0.0, 6.2], [8.84, 1.46, 8.26], [10.11, 0.74, 10.31], [8.83, 0.02, 12.38], [10.11, 0.74, 14.45], [8.84, 1.46, 16.51], [8.84, 0.0, 18.58], [10.11, 0.73, 20.64], [8.85, 1.46, 22.7], [10.11, 3.65, 2.06], [11.37, 2.93, 4.13], [10.11, 2.18, 6.19], [10.12, 3.64, 8.25], [11.38, 2.91, 10.31], [10.1, 2.2, 12.38], [11.37, 2.92, 14.45], [10.11, 3.65, 16.51], [10.11, 2.19, 18.58], [11.37, 2.92, 20.64], [10.11, 3.65, 22.7], [10.11, -0.73, 2.07], [11.38, -1.45, 4.14], [10.12, -2.17, 6.18], [10.14, -0.7, 8.26], [11.38, -1.45, 10.29], [10.1, -2.18, 12.39], [11.37, -1.45, 14.44], [10.11, -0.73, 16.51], [10.11, -2.19, 18.57], [11.37, -1.46, 20.64], [10.11, -0.73, 22.7], [11.38, 1.46, 2.07], [12.64, 0.74, 4.14], [11.39, 0.0, 6.22], [11.38, 1.45, 8.25], [12.62, 0.72, 10.29], [11.36, 0.01, 12.37], [12.63, 0.73, 14.45], [11.37, 1.46, 16.52], [11.37, 0.0, 18.58], [12.64, 0.73, 20.64], [11.37, 1.46, 22.7], [13.9, 1.46, 2.07], [15.16, 0.73, 4.12], [13.88, 0.0, 6.22], [13.86, 1.44, 8.25], [15.14, 0.72, 10.33], [13.89, 0.0, 12.38], [15.16, 0.73, 14.45], [13.9, 1.46, 16.51], [13.9, 0.0, 18.58], [15.17, 0.73, 20.64], [13.9, 1.46, 22.7], [1.25, 1.46, 8.25]], "top_of_the_easiest_route_A": [[1.26, 0.0, 0.0], [3.79, 0.0, 0.0], [5.06, 2.19, 0.0], [5.06, -2.19, 0.0], [6.32, 0.0, 0.0], [7.58, 2.19, 0.0], [7.58, -2.19, 0.0], [8.85, 0.0, 0.0], [10.11, 2.19, 0.0], [10.11, -2.19, 0.0], [11.38, 0.0, 0.0], [13.91, 0.0, 0.0], [1.25, 1.45, 2.07], [2.5, 0.72, 4.14], [1.21, -0.02, 6.2], [1.21, 1.41, 8.3], [2.58, 0.77, 14.39], [1.32, 1.49, 16.49], [1.3, 0.03, 18.57], [2.55, 0.75, 20.64], [1.28, 1.47, 22.7], [3.78, 1.45, 2.07], [5.02, 0.71, 4.14], [3.74, -0.02, 6.22], [3.71, 1.42, 8.33], [4.98, 0.72, 10.36], [4.0, 0.02, 12.5], [5.14, 0.78, 14.51], [3.83, 1.49, 16.52], [3.83, 0.02, 18.58], [5.08, 0.75, 20.64], [3.8, 1.47, 22.7], [5.04, 3.64, 2.07], [6.28, 2.9, 4.13], [5.0, 2.16, 6.22], [4.97, 3.62, 8.27], [6.25, 2.89, 10.31], [5.12, 2.24, 12.42], [6.39, 2.97, 14.45], [5.12, 3.69, 16.53], [5.09, 2.22, 18.58], [6.34, 2.94, 20.64], [5.07, 3.66, 22.7], [5.04, -0.74, 2.07], [6.29, -1.48, 4.13], [5.0, -2.2, 6.18], [4.99, -0.75, 8.27], [6.27, -1.47, 10.31], [5.12, -2.16, 12.38], [6.38, -1.42, 14.44], [5.11, -0.7, 16.52], [5.1, -2.17, 18.58], [6.35, -1.44, 20.64], [5.07, -0.72, 22.7], [6.3, 1.45, 2.07], [7.55, 0.71, 4.12], [6.27, -0.03, 6.2], [6.25, 1.42, 8.27], [7.53, 0.66, 10.3], [6.42, 0.03, 12.4], [7.65, 0.8, 14.45], [6.38, 1.5, 16.53], [6.36, 0.03, 18.58], [7.61, 0.75, 20.64], [6.33, 1.47, 22.7], [7.56, 3.64, 2.07], [8.81, 2.9, 4.13], [7.52, 2.16, 6.18], [7.5, 3.61, 8.21], [8.72, 2.78, 10.2], [7.65, 2.27, 12.36], [8.91, 2.99, 14.41], [7.64, 3.69, 16.5], [7.63, 2.22, 18.58], [8.88, 2.94, 20.64], [7.6, 3.66, 22.7], [7.57, -0.74, 2.07], [8.82, -1.48, 4.13], [7.54, -2.22, 6.19], [7.54, -0.78, 8.26], [8.85, -1.55, 10.34], [7.68, -2.21, 12.37], [8.89, -1.41, 14.47], [7.63, -0.69, 16.51], [7.63, -2.16, 18.57], [8.87, -1.44, 20.64], [7.6, -0.72, 22.7], [8.83, 1.45, 2.07], [10.08, 0.72, 4.13], [8.8, -0.03, 6.18], [8.78, 1.4, 8.2], [10.07, 0.71, 10.31], [8.89, 0.06, 12.38], [10.17, 0.78, 14.44], [8.9, 1.51, 16.5], [8.88, 0.04, 18.58], [10.14, 0.75, 20.64], [8.86, 1.47, 22.7], [10.1, 3.64, 2.07], [11.34, 2.91, 4.13], [10.06, 2.18, 6.19], [10.04, 3.64, 8.3], [11.28, 2.98, 10.34], [10.13, 2.3, 12.37], [11.43, 2.94, 14.47], [10.16, 3.69, 16.5], [10.15, 2.22, 18.57], [11.4, 2.94, 20.64], [10.13, 3.66, 22.7], [10.1, -0.74, 2.07], [11.34, -1.48, 4.14], [10.06, -2.22, 6.22], [10.06, -0.76, 8.27], [11.32, -1.5, 10.36], [10.22, -2.0, 12.5], [11.46, -1.4, 14.51], [10.16, -0.69, 16.53], [10.15, -2.16, 18.58], [11.4, -1.44, 20.64], [10.12, -0.72, 22.7], [11.36, 1.45, 2.07], [12.6, 0.72, 4.12], [11.32, -0.01, 6.2], [11.3, 1.46, 8.25], [12.54, 0.74, 10.3], [11.44, 0.1, 12.4], [12.72, 0.77, 14.45], [11.43, 1.49, 16.51], [11.42, 0.03, 18.58], [12.67, 0.75, 20.64], [11.39, 1.47, 22.7], [13.89, 1.45, 2.07], [15.14, 0.71, 4.13], [13.84, -0.03, 6.18], [13.8, 1.45, 8.2], [14.97, 0.71, 10.2], [13.99, 0.04, 12.36], [15.25, 0.76, 14.41], [13.97, 1.49, 16.5], [13.95, 0.03, 18.58], [15.2, 0.75, 20.64], [13.92, 1.47, 22.7], [1.9, 0.38, 11.36]]}, "run_times": ["search for forms and paths on the learned potential PET-MAD, 14 runs (107 to 144 atoms): 2 to 2,925 s each on 8 vCPUs (AMD EPYC, Intel Xeon).", "search for forms and paths on the learned potential PET-MAD, 2 runs (143 to 145 atoms): 313 to 5,996 s each on 16 vCPUs (AMD EPYC, Intel Xeon).", "force constants on the learned potential PET-MAD, from which DFT's optimiser starts, 22 runs (143 to 144 atoms): 39 to 75 s each on 8 vCPUs (AMD EPYC, Intel Xeon).", "r²SCAN relaxations of forms, paths and saddles in the DFT code, 5 runs (143 to 144 atoms): 681 to 1,228 s each on 16 vCPUs (AMD EPYC 9755, Intel Xeon, Intel Xeon 6975P-C, Intel Xeon Platinum 8488C).", "r²SCAN single point, with a search for lower electronic states, in the DFT code, 14 runs (107 to 144 atoms): 31 to 84 s each on one H100.", "PBEsol stresses of the perfect crystal, for its lattice, in the DFT code (1 atoms): 4 s on 16 vCPUs (AMD EPYC).", "PBEsol single point, with a search for lower electronic states, in the DFT code, 8 runs (107 to 144 atoms): 20 to 51 s each on one H100.", "RPBE stresses of the perfect crystal, for its lattice, in the DFT code (1 atoms): 5 s on 16 vCPUs (AMD EPYC).", "RPBE single point, with a search for lower electronic states, in the DFT code, 8 runs (107 to 144 atoms): 22 to 48 s each on one H100.", "r²SCAN relaxations of forms, paths and saddles in the DFT code, 18 runs (143 atoms): 17 to 40 s each on one H100.", "r²SCAN single point, with a search for lower electronic states, in the DFT code, 2 runs (108 to 144 atoms): 371 to 880 s each on 16 vCPUs (AMD EPYC).", "PBEsol single point, with a search for lower electronic states, in the DFT code (144 atoms): 567 s on 16 vCPUs (AMD EPYC).", "RPBE single point, with a search for lower electronic states, in the DFT code (144 atoms): 441 s on 16 vCPUs (AMD EPYC).", "r²SCAN relaxations of forms, paths and saddles in the DFT code, 7 runs (107 to 108 atoms): 572 to 1,474 s each on 8 vCPUs (AMD EPYC 9755).", "PBEsol single point, with a search for lower electronic states, in the DFT code (108 atoms): 311 s on 8 vCPUs (AMD EPYC).", "RPBE single point, with a search for lower electronic states, in the DFT code (108 atoms): 339 s on 8 vCPUs (AMD EPYC)."]}